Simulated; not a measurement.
{"formula": "Y3Ni4Ge4", "space_group": "Immm", "property": "Bader charges", "method": {"name": "r²SCAN, with Bader's analysis of the density", "program": "our DFT code", "known_error": "In our tests on over 100 crystals, our DFT code's and VASP's mean charges of an element differed by 0.01 e in the median, and by about 0.3 e at most, in perchlorates, where our DFT code's match a calculation with all the electrons."}, "notes": ["Sites are numbered by element in the order of the structure's list, and are given only where an element's atoms differ by 0.05 e or more.", "A Bader charge is not an oxidation state: in a salt it's usually smaller, and in an alloy it also counts how the atoms share the space.", "Our own script averages the atoms' charges, and gives any maximum of the density on a bond between two like atoms of a non-metal or metalloid to those atoms.", "Electrons between the atoms, as in an electride, count as an atom's unless the density has a maximum there."], "structure": {"cell": {"a": 3.982, "b": 4.083, "c": 23.499}, "sites": [["Y", "2a", 0, 0, 0], ["Y", "4j", 0.5, 0, 0.3506], ["Ni", "4i", 0, 0, 0.2498], ["Ni", "4j", 0.5, 0, 0.0979], ["Ge", "4i", 0, 0, 0.4468], ["Ge", "4j", 0.5, 0, 0.1967]], "relaxed_in": "r²SCAN", "starting_structure": "a guess, made by putting other elements into another crystal's structure, and relaxing or resizing it with learned potentials"}, "values": {"mean_charges_e": {"Y": 1.74, "Ni": -0.58, "Ge": -0.73}, "charges_of_unlike_sites_e": {"Ni1": -0.38, "Ni2": -0.77, "Ge1": -0.94, "Ge2": -0.53}, "mean_basin_volumes_Å3": {"Y": 15.3, "Ni": 16.0, "Ge": 20.3}}, "ground_state": {"method": "r²SCAN", "program": "our DFT code", "energy_above_hull_meV_per_atom": 8, "magnetic_order": "none"}, "run_times": {"this_property": ["Our DFT code, r²SCAN single point with Bader charges (11 atoms, 560 k-points): 13 s on 16 vCPUs (AMD EPYC)."]}}